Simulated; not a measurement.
{"formula": "Sc2ZnIn3", "space_group": "Fmmm", "property": "Bader charges", "method": {"name": "r²SCAN, with Bader's analysis of the density", "program": "our DFT code", "known_error": "In our tests on over 100 crystals, our DFT code's and VASP's mean charges of an element differed by 0.01 e in the median, and by about 0.3 e at most, in perchlorates, where our DFT code's match a calculation with all the electrons."}, "notes": ["A Bader charge is not an oxidation state: in a salt it's usually smaller, and in an alloy it also counts how the atoms share the space.", "Our own script averages the atoms' charges, and gives any maximum of the density on a bond between two like atoms of a non-metal or metalloid to those atoms.", "Electrons between the atoms, as in an electride, count as an atom's unless the density has a maximum there."], "structure": {"cell": {"a": 6.644, "b": 9.416, "c": 16.302}, "sites": [["Sc", "8f", 0.25, 0.25, 0.25], ["Sc", "8g", 0.2503, 0, 0], ["Zn", "8i", 0, 0, 0.3331], ["In", "8i", 0, 0, 0.1724], ["In", "16m", 0, 0.2419, 0.4137]], "relaxed_in": "r²SCAN", "starting_structure": "a guess, made by putting other elements into a known structure and scaling its cell"}, "values": {"mean_charges_e": {"Sc": 1.33, "Zn": -0.48, "In": -0.73}, "mean_basin_volumes_Å3": {"Sc": 13.7, "Zn": 19.9, "In": 26.7}}, "ground_state": {"method": "r²SCAN", "program": "our DFT code", "energy_above_hull_meV_per_atom": 62, "magnetic_order": "none"}, "run_times": {"this_property": ["Our DFT code, r²SCAN single point with Bader charges (12 atoms, 351 k-points): 14 s on 16 vCPUs (AMD EPYC)."]}}